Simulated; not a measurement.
{"series": "Ordered monolayers: R = butyl; bare AlN(10-10); 4.32 molecules per nm²", "what_changes": "the head", "about": "These values are gathered from the members' own records, and the series may have further members that aren't given here. A pair of members is compared in the methods that have both. The methods disagree on it if two put it in opposite orders, each by more than any stated margin, and it's otherwise too close to tell if one is within that margin. Signs are counted likewise. A percentage is null where the mean size is within the margin. Agreement between methods doesn't show that they're right.", "quantities": [{"quantity": "the energy of the equation, per molecule, in eV", "methods_and_checks": ["Plane-wave PAW DFT in VASP 6.6.1, at 0 K with no vibrations. rev-vdW-DF2 relaxed the structures, and r²SCAN+rVV10, optB88-vdW and BEEF-vdW are single points on those. These calculations missed our marks against measured monolayers, as their changes of work function are off by 69 to 87%, mostly too negative, and their energies are unchecked. A second, harder search of 55 random layers found a packing over 0.1 eV lower for 3 of them, by up to 0.3 eV (16%). It moved their changes of work function, which depend strongly on the packing, by about 0.14 eV (12%) on average, and by up to 1.6 eV."], "members": [{"member": "R–COOH → RCOO* + H*", "rev-vdW-DF2": -4.23, "r²SCAN+rVV10": -4.48, "optB88-vdW": -4.48, "BEEF-vdW": -4.07}, {"member": "R–NH₂ → RNH₂*", "note": "Protons moved as it relaxed. In each cell the molecules have given 2 to the face, where by the equation they give none. The values are of the relaxed structure.", "rev-vdW-DF2": -2.69, "r²SCAN+rVV10": -2.85, "optB88-vdW": -2.89, "BEEF-vdW": -2.46}, {"member": "R–OH → RO* + H*", "rev-vdW-DF2": -3.38, "r²SCAN+rVV10": -3.57, "optB88-vdW": -3.6, "BEEF-vdW": -3.15}, {"member": "R–PO(OH)₂ → RPO₃H* + H*", "note": "Protons moved as it relaxed. In each cell the molecules have given 4 to the face, where by the equation they give 2. The values are of the relaxed structure. The molecules have pulled 1 Al a cell out of the face, so they may go on to etch it.", "rev-vdW-DF2": -5.85, "r²SCAN+rVV10": -6.29, "optB88-vdW": -6.2, "BEEF-vdW": -5.5}, {"member": "R–SH → RS* + H*", "rev-vdW-DF2": -3.21, "r²SCAN+rVV10": -3.38, "optB88-vdW": -3.38, "BEEF-vdW": -2.96}, {"member": "R–SO₃H → RSO₃* + H*", "rev-vdW-DF2": -4.59, "r²SCAN+rVV10": -4.9, "optB88-vdW": -4.89, "BEEF-vdW": -4.31}], "agreement": {"margin": 0.1, "all methods": {"on_each_member's_sign": {"agree": 6, "disagree": 0}, "on_each_pair's_order": {"agree": 15, "disagree": 0}}, "r²SCAN+rVV10 against rev-vdW-DF2": {"on_each_member's_sign": {"agree": 6, "disagree": 0}, "on_each_pair's_order": {"agree": 15, "disagree": 0}, "mean_difference": -0.253, "mean_absolute_difference_as_percent_of_the_mean_size": 6.3, "mean_absolute_difference_in_changes_between_members_as_percent_of_their_mean_size": 9.0}, "optB88-vdW against rev-vdW-DF2": {"on_each_member's_sign": {"agree": 6, "disagree": 0}, "on_each_pair's_order": {"agree": 15, "disagree": 0}, "mean_difference": -0.248, "mean_absolute_difference_as_percent_of_the_mean_size": 6.2, "mean_absolute_difference_in_changes_between_members_as_percent_of_their_mean_size": 5.9}, "BEEF-vdW against rev-vdW-DF2": {"on_each_member's_sign": {"agree": 6, "disagree": 0}, "on_each_pair's_order": {"agree": 15, "disagree": 0}, "mean_difference": 0.25, "mean_absolute_difference_as_percent_of_the_mean_size": 6.3, "mean_absolute_difference_in_changes_between_members_as_percent_of_their_mean_size": 5.4}}}, {"quantity": "the change of work function, in eV", "methods_and_checks": ["Plane-wave PAW DFT in VASP 6.6.1, at 0 K with no vibrations. rev-vdW-DF2 relaxed the structures, and r²SCAN+rVV10, optB88-vdW and BEEF-vdW are single points on those. These calculations missed our marks against measured monolayers, as their changes of work function are off by 69 to 87%, mostly too negative, and their energies are unchecked. A second, harder search of 55 random layers found a packing over 0.1 eV lower for 3 of them, by up to 0.3 eV (16%). It moved their changes of work function, which depend strongly on the packing, by about 0.14 eV (12%) on average, and by up to 1.6 eV."], "members": [{"member": "R–COOH → RCOO* + H*", "rev-vdW-DF2": -0.82, "r²SCAN+rVV10": -0.8, "optB88-vdW": -0.81, "BEEF-vdW": -0.68}, {"member": "R–NH₂ → RNH₂*", "note": "Protons moved as it relaxed. In each cell the molecules have given 2 to the face, where by the equation they give none. The values are of the relaxed structure.", "rev-vdW-DF2": -0.4, "r²SCAN+rVV10": -0.31, "optB88-vdW": -0.37, "BEEF-vdW": -0.22}, {"member": "R–OH → RO* + H*", "rev-vdW-DF2": -0.2, "r²SCAN+rVV10": -0.12, "optB88-vdW": -0.18, "BEEF-vdW": -0.05}, {"member": "R–PO(OH)₂ → RPO₃H* + H*", "note": "Protons moved as it relaxed. In each cell the molecules have given 4 to the face, where by the equation they give 2. The values are of the relaxed structure. The molecules have pulled 1 Al a cell out of the face, so they may go on to etch it.", "rev-vdW-DF2": -0.77, "r²SCAN+rVV10": -0.68, "optB88-vdW": -0.76, "BEEF-vdW": -0.59}, {"member": "R–SH → RS* + H*", "rev-vdW-DF2": -0.37, "r²SCAN+rVV10": -0.31, "optB88-vdW": -0.35, "BEEF-vdW": -0.24}, {"member": "R–SO₃H → RSO₃* + H*", "rev-vdW-DF2": -0.25, "r²SCAN+rVV10": -0.18, "optB88-vdW": -0.24, "BEEF-vdW": -0.11}], "agreement": {"margin": 0.3, "all methods": {"on_each_member's_sign": {"agree": 2, "disagree": 0, "too_close_to_tell": 4}, "on_each_pair's_order": {"agree": 8, "disagree": 0, "too_close_to_tell": 7}}, "r²SCAN+rVV10 against rev-vdW-DF2": {"on_each_member's_sign": {"agree": 4, "disagree": 0, "too_close_to_tell": 2}, "on_each_pair's_order": {"agree": 8, "disagree": 0, "too_close_to_tell": 7}, "mean_difference": 0.0683, "mean_absolute_difference_as_percent_of_the_mean_size": 14.6, "mean_absolute_difference_in_changes_between_members_as_percent_of_their_mean_size": 9.6}, "optB88-vdW against rev-vdW-DF2": {"on_each_member's_sign": {"agree": 4, "disagree": 0, "too_close_to_tell": 2}, "on_each_pair's_order": {"agree": 8, "disagree": 0, "too_close_to_tell": 7}, "mean_difference": 0.0167, "mean_absolute_difference_as_percent_of_the_mean_size": 3.6, "mean_absolute_difference_in_changes_between_members_as_percent_of_their_mean_size": 3.0}, "BEEF-vdW against rev-vdW-DF2": {"on_each_member's_sign": {"agree": 2, "disagree": 0, "too_close_to_tell": 4}, "on_each_pair's_order": {"agree": 8, "disagree": 0, "too_close_to_tell": 7}, "mean_difference": 0.153, "mean_absolute_difference_as_percent_of_the_mean_size": 32.7, "mean_absolute_difference_in_changes_between_members_as_percent_of_their_mean_size": 8.1}}}]}